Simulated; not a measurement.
{"material": "amorphous Sr₄₅Si₃₉Al₁₆ oxide", "family": "silicate, aluminate and oxynitride glasses", "design": {"Al": 16, "Mg": 0, "Sr": 45, "La": 0, "Y": 0, "Sc": 0, "Ta": 0, "Ti": 0, "nitrogen": 0}, "nominal_atomic_percent": {"Sr": 18.22, "Si": 15.79, "Al": 6.48, "O": 59.51}, "method": "One small cell of this glass, which a learned potential quenched from the melt. r²SCAN in the DFT code relaxed the atoms without spin, in a cell whose volume the potential had set, and HSE06 was run on the result. A gap lies between a cell's highest filled and lowest empty levels at Γ, so tail and defect states count. The formation energy is from the elements' crystals and O₂ and N₂ molecules, with no correction. The quench is many orders of magnitude faster than any real melt's, and the glass has no hydrogen or pores, so a deposited film may be denser or lighter. This composition may crystallise or unmix when it is really melted.", "check_against_measurements": "None of these values has been checked against measurements.", "atoms_in_the_cell": {"Al": 6, "O": 47, "Si": 12, "Sr": 14}, "shows_crystalline_order": false, "formation_energy_ev_per_atom": -3.175, "r2scan_gap_ev": 4.274, "hse06_gap_ev": 5.308, "relaxation": {"converged": true, "steps": 7, "energy_change_ev": -0.055, "largest_force_left_ev_per_angstrom": 0.018}, "structure_from_the_learned_potential": {"cubic_cell_side_angstrom": 10.565, "positions_angstrom": {"Al": [[5.433, 9.426, 9.987], [5.417, 2.869, 0.999], [2.73, 4.491, 1.98], [2.845, 1.884, 2.918], [2.539, 1.654, 6.343], [10.372, 3.367, 2.227]], "O": [[1.541, 3.201, 2.422], [10.32, 9.464, 2.749], [6.602, 10.237, 3.66], [6.859, 9.973, 9.053], [6.372, 1.539, 1.738], [8.205, 4.081, 9.051], [0.528, 10.152, 7.418], [4.978, 2.413, 9.891], [5.266, 7.731, 9.822], [3.953, 3.093, 1.973], [1.437, 5.363, 0.884], [5.811, 9.593, 1.164], [4.254, 7.619, 4.029], [2.758, 10.432, 6.247], [2.264, 1.812, 9.633], [8.039, 8.653, 6.927], [6.462, 5.464, 6.529], [2.694, 5.453, 3.48], [1.218, 8.543, 5.241], [2.902, 2.116, 4.707], [5.334, 5.329, 4.1], [4.213, 0.469, 2.891], [2.596, 6.374, 9.331], [2.204, 7.938, 0.945], [3.376, 5.824, 5.913], [0.642, 5.632, 7.733], [10.006, 4.752, 3.276], [4.091, 10.51, 9.512], [1.694, 0.596, 2.357], [0.153, 7.624, 9.398], [2.089, 8.132, 7.676], [9.507, 6.207, 5.438], [3.881, 1.911, 7.546], [3.866, 5.671, 1.042], [8.285, 6.103, 0.173], [5.981, 3.007, 5.442], [8.229, 6.882, 3.241], [6.976, 0.663, 6.762], [0.968, 2.221, 6.856], [9.663, 0.787, 5.609], [10.333, 0.207, 0.517], [9.411, 3.641, 0.732], [7.75, 4.45, 4.383], [6.688, 4.096, 0.76], [9.81, 1.694, 2.627], [5.514, 9.064, 6.809], [9.518, 1.538, 8.325]], "Si": [[3.77, 1.536, 9.175], [2.588, 6.462, 0.41], [6.903, 9.734, 7.406], [10.322, 1.049, 7.035], [3.869, 6.087, 4.411], [1.669, 9.289, 6.566], [5.73, 0.137, 2.35], [8.866, 5.631, 4.075], [1.258, 6.904, 8.495], [6.3, 4.554, 5.187], [8.137, 4.496, 0.057], [0.089, 0.35, 2.096]], "Sr": [[8.297, 1.018, 10.355], [8.678, 6.405, 7.896], [1.155, 4.844, 5.408], [2.477, 8.999, 3.169], [6.083, 6.694, 1.242], [4.529, 6.959, 7.725], [6.474, 2.843, 7.822], [9.513, 8.907, 4.932], [0.468, 3.405, 9.178], [7.959, 1.766, 4.312], [4.97, 0.6, 5.397], [6.46, 7.899, 4.83], [1.59, 9.883, 9.865], [10.13, 7.245, 1.268]]}}, "structure_relaxed_by_dft": {"cubic_cell_side_angstrom": 10.565, "positions_angstrom": {"Al": [[5.451, 9.422, 9.978], [5.425, 2.857, 0.998], [2.728, 4.487, 1.972], [2.848, 1.88, 2.915], [2.555, 1.646, 6.337], [10.371, 3.373, 2.229]], "O": [[1.539, 3.205, 2.428], [10.335, 9.489, 2.753], [6.607, 10.229, 3.657], [6.861, 10.006, 9.032], [6.378, 1.535, 1.745], [8.176, 4.067, 9.064], [0.511, 10.158, 7.437], [5.02, 2.366, 9.884], [5.318, 7.722, 9.815], [3.951, 3.089, 1.958], [1.423, 5.356, 0.881], [5.816, 9.594, 1.162], [4.252, 7.612, 3.977], [2.746, 10.421, 6.244], [2.297, 1.813, 9.659], [8.025, 8.651, 6.903], [6.455, 5.441, 6.529], [2.689, 5.454, 3.47], [1.189, 8.543, 5.262], [2.907, 2.117, 4.705], [5.331, 5.334, 4.115], [4.221, 0.461, 2.899], [2.589, 6.389, 9.342], [2.18, 7.928, 0.963], [3.37, 5.866, 5.897], [0.647, 5.634, 7.739], [10.004, 4.77, 3.263], [4.089, 10.481, 9.495], [1.702, 0.606, 2.31], [0.139, 7.624, 9.404], [2.084, 8.138, 7.683], [9.499, 6.181, 5.444], [3.898, 1.894, 7.546], [3.855, 5.676, 1.035], [8.292, 6.083, 0.197], [5.985, 2.986, 5.432], [8.227, 6.888, 3.254], [6.997, 0.651, 6.702], [0.995, 2.216, 6.883], [9.676, 0.808, 5.614], [10.311, 0.237, 0.517], [9.411, 3.618, 0.726], [7.743, 4.45, 4.376], [6.692, 4.083, 0.77], [9.814, 1.705, 2.647], [5.51, 9.06, 6.808], [9.513, 1.579, 8.32]], "Si": [[3.788, 1.509, 9.174], [2.569, 6.458, 0.423], [6.901, 9.74, 7.385], [10.331, 1.064, 7.043], [3.861, 6.091, 4.39], [1.645, 9.292, 6.581], [5.733, 0.134, 2.351], [8.861, 5.631, 4.072], [1.253, 6.912, 8.505], [6.293, 4.538, 5.184], [8.135, 4.485, 0.061], [0.094, 0.372, 2.093]], "Sr": [[8.289, 1.072, 10.348], [8.675, 6.413, 7.894], [1.17, 4.87, 5.408], [2.458, 9.016, 3.185], [6.071, 6.692, 1.262], [4.511, 6.973, 7.739], [6.482, 2.82, 7.799], [9.498, 8.937, 4.929], [0.512, 3.403, 9.206], [7.95, 1.76, 4.329], [4.97, 0.575, 5.388], [6.443, 7.873, 4.84], [1.597, 9.894, 9.892], [10.127, 7.242, 1.273]]}}, "run_times": ["a learned potential's quench at 7 K/ps in LAMMPS, 4 melts to a run, 4 runs (400 atoms): 3,123 to 3,613 s each on 4 vCPUs (AMD EPYC).", "a learned potential's quench of 6 small cells in LAMMPS (79 atoms): 204 s on 4 vCPUs (AMD EPYC).", "r²SCAN relaxation, 6 runs (79 atoms): 37 to 92 s each on 16 vCPUs (AMD EPYC, Intel Xeon).", "r²SCAN single point, 6 runs (79 atoms): 6 to 15 s each on 16 vCPUs (AMD EPYC, Intel Xeon).", "HSE06 single point, 6 runs (79 atoms): 13 to 32 s each on 16 vCPUs (AMD EPYC)."]}